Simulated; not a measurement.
{"formula": "FrInH4", "space_group": "I4_1/amd", "property": "effective masses", "method": {"name": "r²SCAN without spin–orbit coupling or phonons, as the bare bands' conductivity masses, averaged over each edge's carriers at 300 K", "program": "The DFT code and BoltzTraP2 26.3.1", "known_error": "In our tests against HSE06 with spin–orbit coupling, r²SCAN's mean masses were 8% off for the electrons of 12 semiconductors and 13% off for the holes of nine, which were mostly too light."}, "notes": ["A carrier's mass is the harmonic mean over directions.", "The distance to the next band is the least at one k-point, among the states within 0.1 eV of the edge.", "Coordinates of k are in the reciprocal axes of the conventional cell.", "The remaining notes are on the crystal's structure and ground state.", "Nearly all the compounds of Fr from which the hull is built are copies of like elements' compounds, so a missing competing phase is likelier than usual.", "The gap in r²SCAN is typically 20 to 30% too narrow, by our tests."], "values": {"electron_mass_mₑ": 0.59, "electron_masses_by_direction_mₑ": {"in the ab plane": 0.49, "along c": 1.1}, "electron_density_of_states_mass_mₑ": 0.73, "effective_density_of_conduction_states_at_300_K_per_cm3": 1.6e+19, "conduction_bottom_at": "Γ", "distance_to_the_next_conduction_band_eV": 0.04, "hole_mass_mₑ": 1.7, "hole_masses_by_direction_mₑ": {"in the ab plane": 1.6, "along c": 1.7}, "hole_density_of_states_mass_mₑ": 3.8, "effective_density_of_valence_states_at_300_K_per_cm3": 1.8e+20, "valence_top_at": "near k = (0.25, 0.25, 0)", "distance_to_the_next_valence_band_eV": 0.27}, "structure": {"origin_choice": 2, "cell": {"a": 5.893, "c": 15.111}, "sites": [["Fr", "4a", 0, 0.75, 0.125], ["In", "4b", 0, 0.25, 0.375], ["H", "16h", 0, 0.0008, 0.3095]], "relaxed_in": "r²SCAN", "starting_structure": "a guess, made by putting other elements into another crystal's structure, with its cell estimated from like compounds, by learned potentials and a fit to DFT's volumes"}, "ground_state": {"method": "r²SCAN", "program": "dft", "energy_above_hull_meV_per_atom": 0, "magnetic_order": "none"}, "run_times": {"this_property": ["r²SCAN single point with band energies, 2 runs (12 atoms, 32 k-points): 26 s (bands at 27 k-points) and 29 s (bands at 34 k-points) on 4 vCPUs (Intel Xeon).", "r²SCAN single point with band energies, 4 runs (12 atoms, 32 k-points): from 12 s (bands at 166 k-points) to 21 s (bands at 320 k-points) on 16 vCPUs, summing to 64 s.", "BoltzTraP2, band interpolation and Boltzmann transport (12 atoms, 7 bands, 431 irreducible k-points): 12 s on 4 vCPUs (AMD EPYC).", "Together these used 22 vCPU-minutes."]}}